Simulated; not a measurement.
{"property": "nucleation of a metal on a surface: a small cluster, flat against heaped", "metal": "W", "atoms": 5, "substrate": "Ta(110)", "series": ["W clusters on Ta(110), by the number of atoms", "Clusters of 5 atoms on Ta(110), by the metal", "Clusters of 5 W atoms, by the substrate"], "slab": "The slab was cut from the bulk crystal, and its lowest 48 atoms are held. Its cell has 96 atoms.", "method": "Plane-wave PAW DFT, with a dipole correction, a 3×3 k-mesh and 0.15 eV of Gaussian smearing, from which the energies are extrapolated to none. r²SCAN+rVV10 (cutoff 450 eV) chose the structures. RPBE (420 eV) and PBEsol (420 eV) relaxed those again wherever they give a value, with no wider search. Each of these has its own lattice constant. In the DFT code each final energy had a search for lower electronic states with collinear spins, which doesn't try every magnetic order. There is no spin–orbit, zero-point or thermal term, and no vibrations were calculated. The free atom is in each method's lowest state, which needn't be the real atom's.", "search": "The learned potentials PET-MAD-S v1.6.0 and PET-OMat-S v1.0.0 (with D3) relaxed 200 random, grown and altered starts, and any that split or came within 4.3 Å of its periodic image was dropped. r²SCAN+rVV10 at 450 eV on a 2×2 k-mesh shifted off Γ began to relax 12 of their low structures, and went on with 4, of which 2 had the full settings. A potential also chose some of the relaxations' steps, but every structure here ends on DFT's own forces (at most 0.06 eV/Å, or 0.08 in the other relaxed methods).", "definitions": "A cluster is heaped if an atom sits on top of others, or stands over 1.2 Å above one and clearly further from the slab, so an upright one counts. Any other is called flat, and can be tilted, puckered or even three-dimensional. Either may be a saddle. One under which a bond of the slab has parted counts apart, as reacted. Reactions, alloying and defects weren't searched for. But for their difference, the energies are of the lower of flat and heaped, and a positive binding is a gain.", "known_errors": "This method missed our own marks against measurements. In r²SCAN+rVV10, dimers' binding on metals had a median error of 47% (0.09 eV; always guessing the measured median gives 34%), too strong in 6 of 14, with the right sign in 10 of 11 changes over 0.1 eV. Lone atoms' binding, nearly all on metals, had a median error of 26% (0.53 eV; always guessing the measured median gives 15%), too strong in 21 of 26, with the right sign in 48 of 62 changes over 0.1 eV. Whether the flat cluster of six is the lower gave the observed wetting in 50 of 59 pairs, and wrongly said 'wets' in 9 and 'does not wet' in 0, while guessing that metals alone are wetted gets 50. No nitride, silica or passivated face was among these. A search of twice the effort from another seed, on 25 random pairs of this sort, ended over 0.1 eV lower for 8 of 129 structures and as much higher for 1 (by at most 1.2 eV, or 11% of that one's binding against free atoms). It found 6 forms that the first hadn't, and missed 3. With a denser mesh (and a metal one layer thicker) or a wider sheet, the binding per atom of 12 clusters of four against free atoms moved by at most 0.09 eV (2%). Heaped less flat moved by at most 0.11 eV (10% of its mean size), but for one case whose new search missed the lowest heap, by 2.0 eV.", "energies_eV": {"heaped less flat, for the whole cluster (positive if flat is lower)": {"r²SCAN+rVV10": 1.45, "RPBE": 1.35, "PBEsol": 1.43}, "binding per atom, against lone adatoms": {"r²SCAN+rVV10": 0.65, "RPBE": 0.55, "PBEsol": 0.71}, "binding of the last atom, against a lone adatom": {"r²SCAN+rVV10": 0.69, "RPBE": 0.55, "PBEsol": 0.76}, "energy per atom over the bulk metal": {"r²SCAN+rVV10": 1.21, "RPBE": 1.02, "PBEsol": 1.2}, "binding per atom, against free atoms": {"r²SCAN+rVV10": 7.14, "RPBE": 6.63, "PBEsol": 7.95}, "binding against two clusters, of 3 and 2 atoms": {"r²SCAN+rVV10": 1.33, "RPBE": 1.14, "PBEsol": 1.45}}, "agreement_on_the_sign": {"heaped less flat, for the whole cluster (positive if flat is lower)": "all 3 methods agree", "binding per atom, against lone adatoms": "all 3 methods agree"}, "structures_in_r²SCAN+rVV10": {"surface_cell_ang": [[11.41, -8.07], [7.61, 10.76]], "flat": {"shape": "planar", "raised_atoms": 0, "distances_between_neighbours_ang": [2.49, 2.51, 2.57, 2.64, 2.72, 2.97, 2.97], "each_atom's_nearest_in_the_slab_ang": ["Ta 2.62, Ta 2.71", "Ta 2.59, Ta 2.67", "Ta 2.55, Ta 2.74", "Ta 2.61, Ta 2.62, Ta 2.98", "Ta 2.47, Ta 2.63"], "heights_over_the_clean_slab's_highest_atom_but_H_ang": [2.05, 2.05, 2.0, 2.12, 1.85], "largest_move_of_a_slab_atom_but_H_ang": 0.13, "bader_charge_e": -2.02, "atoms'_Hirshfeld_moments_muB": [0.0, 0.0, 0.0, 0.0, 0.0], "moment_of_the_cell_muB": 0.0, "work_function_eV": 4.46, "binding_within_the_cluster_lifted_off_and_frozen_eV": 13.92, "binding_of_that_frozen_cluster_to_the_slab_eV": 21.78, "distance_to_its_periodic_image_ang": 8.9, "atoms_from_its_middle_ang": ["W 0.14 0.95 0.03", "W 1.04 -1.37 0.04", "W -1.60 -1.45 -0.01", "W -2.43 0.91 0.10", "W 2.85 0.97 -0.16"], "nearest_slab_atoms_ang": ["Ta 2.04 -0.32 -2.11", "Ta -0.79 -0.25 -2.10", "Ta -3.63 -0.25 -1.90", "Ta -1.76 2.44 -1.91", "Ta 4.00 2.49 -1.98", "Ta 0.20 -2.97 -1.92", "Ta 1.15 2.49 -1.95", "Ta -2.71 -2.97 -2.01", "Ta 4.92 -0.23 -1.88", "Ta 3.10 -3.01 -1.94", "Ta -4.61 2.46 -1.94"]}, "heaped": {"shape": "three-dimensional", "raised_atoms": 1, "distances_between_neighbours_ang": [2.41, 2.41, 2.5, 2.5, 2.97, 2.97, 2.97, 2.97], "each_atom's_nearest_in_the_slab_ang": ["Ta 2.51, Ta 2.67", "Ta 2.51, Ta 2.67", "Ta 2.60, Ta 2.60, Ta 2.93", "Ta 3.12", "Ta 2.60, Ta 2.60, Ta 2.93"], "heights_over_the_clean_slab's_highest_atom_but_H_ang": [1.9, 1.9, 2.07, 3.26, 2.07], "largest_move_of_a_slab_atom_but_H_ang": 0.21, "bader_charge_e": -1.67, "atoms'_Hirshfeld_moments_muB": [0.0, 0.0, 0.0, 0.0, 0.0], "moment_of_the_cell_muB": 0.0, "work_function_eV": 4.34, "binding_within_the_cluster_lifted_off_and_frozen_eV": 14.44, "binding_of_that_frozen_cluster_to_the_slab_eV": 19.8, "distance_to_its_periodic_image_ang": 9.2, "atoms_from_its_middle_ang": ["W 1.15 1.63 -0.34", "W -1.15 -1.63 -0.34", "W 1.79 -1.27 -0.17", "W 0.00 0.00 1.02", "W -1.79 1.27 -0.17"], "nearest_slab_atoms_ang": ["Ta 1.96 2.78 -2.41", "Ta -1.97 -2.78 -2.41", "Ta 2.90 0.03 -2.13", "Ta 0.94 -2.75 -2.13", "Ta -2.90 -0.03 -2.13", "Ta -0.94 2.75 -2.13", "Ta 0.00 0.00 -2.11", "Ta 3.79 -2.68 -2.12", "Ta -3.79 2.68 -2.12"]}}, "lone_adatom": {"binding_against_the_free_atom_eV": {"r²SCAN+rVV10": 6.49, "RPBE": 6.09, "PBEsol": 7.24}, "in_r²SCAN+rVV10": {"each_atom's_nearest_in_the_slab_ang": ["Ta 2.48, Ta 2.48, Ta 2.78, Ta 2.78"], "heights_over_the_clean_slab's_highest_atom_but_H_ang": [1.67], "largest_move_of_a_slab_atom_but_H_ang": 0.14, "bader_charge_e": -0.68, "atoms'_Hirshfeld_moments_muB": [0.0], "moment_of_the_cell_muB": 0.0, "work_function_eV": 4.76}}, "free_atom's_unpaired_electrons": {"r²SCAN+rVV10": 6.0, "RPBE": 6.0, "PBEsol": 6.0}, "bulk_metal_cohesive_energy_eV": {"r²SCAN+rVV10": 8.35, "RPBE": 7.65, "PBEsol": 9.14}, "clean_slab_in_r²SCAN+rVV10": {"work_function_eV": 4.99}, "other_runs": "Those of the lone adatom, the clean slab and the other references are in this pair's record of two atoms, and each smaller cluster's in its own.", "run_times": ["search for a cluster's structures on the learned potential PET-MAD-S v1.6.0 (101 atoms): 370 s on 8 vCPUs (Intel Xeon).", "search for a cluster's structures on the learned potential PET-OMat-S v1.0.0 (101 atoms): 545 s on 8 vCPUs (AMD EPYC).", "r²SCAN+rVV10 points of a first look at a cluster (first steps chosen on PET-MAD-S v1.6.0, corrected to them), in the DFT code, 5 runs (101 atoms): 471 to 744 s each on 32 vCPUs (AMD EPYC, Intel Xeon).", "r²SCAN+rVV10 points of a first look at a cluster (first steps chosen on PET-OMat-S v1.0.0, corrected to them), in the DFT code, 5 runs (101 atoms): 653 to 718 s each on 32 vCPUs (AMD EPYC, Intel Xeon).", "relaxation of a cluster on the slab, with no result as it ran out of memory, 4 runs: 837 to 1,516 s each on 16 vCPUs (AMD EPYC).", "r²SCAN+rVV10 points of a first look at a cluster (first steps chosen on PET-OMat-S v1.0.0, corrected to them), in the DFT code (101 atoms): 1,556 s on 16 vCPUs (AMD EPYC).", "r²SCAN+rVV10 points of a first look at a cluster (first steps chosen on PET-MAD-S v1.6.0, corrected to them), in the DFT code (101 atoms): 1,141 s on 16 vCPUs (AMD EPYC).", "r²SCAN+rVV10 points that relax a cluster (first steps chosen on PET-MAD-S v1.6.0, corrected to them), in the DFT code (101 atoms): 839 s on 8 vCPUs (AMD EPYC).", "r²SCAN+rVV10 points that relax a cluster (first steps chosen on PET-OMat-S v1.0.0, corrected to them), in the DFT code, 2 runs (101 atoms): 559 to 2,215 s each on 8 vCPUs (AMD EPYC, Intel Xeon).", "r²SCAN+rVV10 points that relax a cluster, with the search for lower states (first steps chosen on PET-MAD-S v1.6.0, corrected to them), in the DFT code (101 atoms): 1,590 s on 32 vCPUs (AMD EPYC).", "r²SCAN+rVV10 points that relax a cluster, with the search for lower states (first steps chosen on PET-OMat-S v1.0.0, corrected to them), in the DFT code (101 atoms): 1,702 s on 32 vCPUs (AMD EPYC).", "RPBE points that relax a cluster, with the search for lower states (first steps chosen on PET-MAD-S v1.6.0, corrected to them), in the DFT code (101 atoms): 569 s on 32 vCPUs (AMD EPYC).", "PBEsol points that relax a cluster, with the search for lower states (first steps chosen on PET-MAD-S v1.6.0, corrected to them), in the DFT code (101 atoms): 606 s on 32 vCPUs (AMD EPYC).", "r²SCAN+rVV10 single points of a cluster lifted off its slab, with the search for lower states, in the DFT code, 2 runs (5 atoms): 143 to 366 s each on 8 vCPUs (AMD EPYC).", "RPBE points that relax a cluster, with the search for lower states (first steps chosen on PET-OMat-S v1.0.0, corrected to them), in the DFT code (101 atoms): 582 s on 32 vCPUs (Intel Xeon).", "PBEsol points that relax a cluster, with the search for lower states (first steps chosen on PET-OMat-S v1.0.0, corrected to them), in the DFT code (101 atoms): 646 s on 32 vCPUs (AMD EPYC)."]}